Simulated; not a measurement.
{"series": "On oxides, a metal atom takes 2 Cl and then 2 CH₃CN", "what_changes": "the surface", "about": "These values are gathered from the members' own records, and the series may have further members that aren't given here. A pair of members is compared in the methods that have both. The methods disagree on it if two put it in opposite orders, each by more than any stated margin, and it's otherwise too close to tell if one is within that margin. Signs are counted likewise. A percentage is null where the mean size is within the margin. Agreement between methods doesn't show that they're right.", "quantities": [{"quantity": "the energy to take up the last ligand, in eV", "methods_and_checks": ["A model of a step in thermal atomic layer etching. Materials and reagents are varied systematically, so this pair needn't be a known or workable etch. Each value is the energy of its equation's right side less the left, so a large positive one is a very unfavourable step. What isn't in square brackets is a gas. Each gas is the one written molecule, though some would condense or form dimers, as those of Al and Ga do strongly. Plane-wave PAW DFT, with no zero-point terms. Learned potentials proposed the structures, r²SCAN+rVV10 converged them, and any other method is a single point on those. RPBE has no dispersion term, so can put a state that dispersion binds, as it does a large adsorbed molecule, far too high. This sort of step hasn't been checked against measurements on surfaces. With two or more ligands on the atom, one search alone can miss a far lower form. "], "members": [{"member": "bare MgO(100)", "note": "[Mg with 2 Cl and 1 CH₃CN, 2 H] + CH₃CN → [Mg with 2 Cl and 2 CH₃CN, 2 H]. With 2 Cl and 2 CH₃CN, the Mg atom has moved 3.0 Å from its site, and is already partly removed. By a learned potential, the surface with 2 Cl and 2 CH₃CN on its Mg atom and 2 H on its O atoms is metastable by about 1.2 eV.", "r²SCAN+rVV10": -0.46, "HSE06-D3(BJ)": -0.42, "rev-vdW-DF2": -0.35, "RPBE": 0.28, "ωB97M-V": -0.52}, {"member": "bare wurtzite ZnO(10-10)", "note": "[Zn with 2 Cl and 1 CH₃CN, 2 H] + CH₃CN → [Zn with 2 Cl and 2 CH₃CN, 2 H]. With 2 Cl and 1 CH₃CN, the Zn atom has moved 7.0 Å from its site, and is already partly removed. With 2 Cl and 2 CH₃CN, the Zn atom has moved 7.2 Å from its site, and is already partly removed. By a learned potential, the surface with 2 Cl and 1 CH₃CN on its Zn atom and 2 H on its O atoms is metastable by about 0.5 eV.", "r²SCAN+rVV10": -0.8, "HSE06-D3(BJ)": -0.76, "rev-vdW-DF2": -0.67, "RPBE": -0.1, "ωB97M-V": -0.75}], "agreement": {"margin": 0.03, "all methods but RPBE": {"on_each_member's_sign": {"agree": 2, "disagree": 0}, "on_each_pair's_order": {"agree": 1, "disagree": 0}}, "all methods": {"on_each_member's_sign": {"agree": 1, "disagree": 1}, "on_each_pair's_order": {"agree": 1, "disagree": 0}}, "HSE06-D3(BJ) against r²SCAN+rVV10": {"on_each_member's_sign": {"agree": 2, "disagree": 0}, "on_each_pair's_order": {"agree": 1, "disagree": 0}, "mean_difference": 0.04, "mean_absolute_difference_as_percent_of_the_mean_size": 6.3, "mean_absolute_difference_in_changes_between_members_as_percent_of_their_mean_size": 0.0}, "rev-vdW-DF2 against r²SCAN+rVV10": {"on_each_member's_sign": {"agree": 2, "disagree": 0}, "on_each_pair's_order": {"agree": 1, "disagree": 0}, "mean_difference": 0.12, "mean_absolute_difference_as_percent_of_the_mean_size": 19.0, "mean_absolute_difference_in_changes_between_members_as_percent_of_their_mean_size": 5.9}, "ωB97M-V against r²SCAN+rVV10": {"on_each_member's_sign": {"agree": 2, "disagree": 0}, "on_each_pair's_order": {"agree": 1, "disagree": 0}, "mean_difference": -0.005, "mean_absolute_difference_as_percent_of_the_mean_size": 8.7, "mean_absolute_difference_in_changes_between_members_as_percent_of_their_mean_size": 32.4}, "RPBE against r²SCAN+rVV10": {"on_each_member's_sign": {"agree": 1, "disagree": 1}, "on_each_pair's_order": {"agree": 1, "disagree": 0}, "mean_difference": 0.72, "mean_absolute_difference_as_percent_of_the_mean_size": 114.3, "mean_absolute_difference_in_changes_between_members_as_percent_of_their_mean_size": 11.8}}}, {"quantity": "the energy for the atom to leave with its ligands, in eV", "methods_and_checks": ["A model of a step in thermal atomic layer etching. Materials and reagents are varied systematically, so this pair needn't be a known or workable etch. Each value is the energy of its equation's right side less the left, so a large positive one is a very unfavourable step. What isn't in square brackets is a gas. Each gas is the one written molecule, though some would condense or form dimers, as those of Al and Ga do strongly. Plane-wave PAW DFT, with no zero-point terms. Learned potentials proposed the structures, r²SCAN+rVV10 converged them, and any other method is a single point on those. RPBE has no dispersion term, so can put a state that dispersion binds, as it does a large adsorbed molecule, far too high. This sort of step hasn't been checked against measurements on surfaces. With two or more ligands on the atom, one search alone can miss a far lower form. "], "members": [{"member": "bare MgO(100)", "note": "[Mg with 2 Cl and 2 CH₃CN, 2 H] → [vacancy, 2 H] + MgCl₂(CH₃CN)₂. With 2 Cl and 2 CH₃CN, the Mg atom has moved 3.0 Å from its site, and is already partly removed. By a learned potential, the surface with 2 Cl and 2 CH₃CN on its Mg atom and 2 H on its O atoms is metastable by about 1.2 eV.", "r²SCAN+rVV10": 2.59, "HSE06-D3(BJ)": 3.0, "rev-vdW-DF2": 2.15, "RPBE": 0.53, "ωB97M-V": 2.62}, {"member": "bare wurtzite ZnO(10-10)", "note": "[Zn with 2 Cl and 2 CH₃CN, 2 H] → [vacancy, 2 H] + ZnCl₂(CH₃CN)₂. With 2 Cl and 2 CH₃CN, the Zn atom has moved 7.2 Å from its site, and is already partly removed. By a learned potential, the surface with 2 Cl and 2 CH₃CN on its Zn atom and 2 H on its O atoms is metastable by about 0.3 eV.", "r²SCAN+rVV10": 3.48, "HSE06-D3(BJ)": 3.54, "rev-vdW-DF2": 3.01, "RPBE": 1.41, "ωB97M-V": 3.47}], "agreement": {"margin": 0.03, "all methods but RPBE": {"on_each_member's_sign": {"agree": 2, "disagree": 0}, "on_each_pair's_order": {"agree": 1, "disagree": 0}}, "all methods": {"on_each_member's_sign": {"agree": 2, "disagree": 0}, "on_each_pair's_order": {"agree": 1, "disagree": 0}}, "HSE06-D3(BJ) against r²SCAN+rVV10": {"on_each_member's_sign": {"agree": 2, "disagree": 0}, "on_each_pair's_order": {"agree": 1, "disagree": 0}, "mean_difference": 0.235, "mean_absolute_difference_as_percent_of_the_mean_size": 7.7, "mean_absolute_difference_in_changes_between_members_as_percent_of_their_mean_size": 39.3}, "rev-vdW-DF2 against r²SCAN+rVV10": {"on_each_member's_sign": {"agree": 2, "disagree": 0}, "on_each_pair's_order": {"agree": 1, "disagree": 0}, "mean_difference": -0.455, "mean_absolute_difference_as_percent_of_the_mean_size": 15.0, "mean_absolute_difference_in_changes_between_members_as_percent_of_their_mean_size": 3.4}, "ωB97M-V against r²SCAN+rVV10": {"on_each_member's_sign": {"agree": 2, "disagree": 0}, "on_each_pair's_order": {"agree": 1, "disagree": 0}, "mean_difference": 0.01, "mean_absolute_difference_as_percent_of_the_mean_size": 0.7, "mean_absolute_difference_in_changes_between_members_as_percent_of_their_mean_size": 4.5}, "RPBE against r²SCAN+rVV10": {"on_each_member's_sign": {"agree": 2, "disagree": 0}, "on_each_pair's_order": {"agree": 1, "disagree": 0}, "mean_difference": -2.06, "mean_absolute_difference_as_percent_of_the_mean_size": 68.0, "mean_absolute_difference_in_changes_between_members_as_percent_of_their_mean_size": 1.1}}}, {"quantity": "the energy of the whole removal from this site, in eV", "methods_and_checks": ["A model of a step in thermal atomic layer etching. Materials and reagents are varied systematically, so this pair needn't be a known or workable etch. Each value is the energy of its equation's right side less the left, so a large positive one is a very unfavourable step. What isn't in square brackets is a gas. Each gas is the one written molecule, though some would condense or form dimers, as those of Al and Ga do strongly. Plane-wave PAW DFT, with no zero-point terms. Learned potentials proposed the structures, r²SCAN+rVV10 converged them, and any other method is a single point on those. RPBE has no dispersion term, so can put a state that dispersion binds, as it does a large adsorbed molecule, far too high. This sort of step hasn't been checked against measurements on surfaces. With two or more ligands on the atom, one search alone can miss a far lower form. "], "members": [{"member": "bare MgO(100)", "note": "[surface] + 2 HCl + 2 CH₃CN → [vacancy, 2 H] + MgCl₂(CH₃CN)₂.", "r²SCAN+rVV10": -0.92, "HSE06-D3(BJ)": -0.63, "rev-vdW-DF2": -0.75, "RPBE": -0.65, "ωB97M-V": -0.79}, {"member": "bare wurtzite ZnO(10-10)", "note": "[surface] + 2 HCl + 2 CH₃CN → [vacancy, 2 H] + ZnCl₂(CH₃CN)₂.", "r²SCAN+rVV10": -2.37, "HSE06-D3(BJ)": -2.3, "rev-vdW-DF2": -2.2, "RPBE": -2.17, "ωB97M-V": -2.34}], "agreement": {"margin": 0.03, "all methods but RPBE": {"on_each_member's_sign": {"agree": 2, "disagree": 0}, "on_each_pair's_order": {"agree": 1, "disagree": 0}}, "all methods": {"on_each_member's_sign": {"agree": 2, "disagree": 0}, "on_each_pair's_order": {"agree": 1, "disagree": 0}}, "HSE06-D3(BJ) against r²SCAN+rVV10": {"on_each_member's_sign": {"agree": 2, "disagree": 0}, "on_each_pair's_order": {"agree": 1, "disagree": 0}, "mean_difference": 0.18, "mean_absolute_difference_as_percent_of_the_mean_size": 10.9, "mean_absolute_difference_in_changes_between_members_as_percent_of_their_mean_size": 15.2}, "rev-vdW-DF2 against r²SCAN+rVV10": {"on_each_member's_sign": {"agree": 2, "disagree": 0}, "on_each_pair's_order": {"agree": 1, "disagree": 0}, "mean_difference": 0.17, "mean_absolute_difference_as_percent_of_the_mean_size": 10.3, "mean_absolute_difference_in_changes_between_members_as_percent_of_their_mean_size": 0.0}, "ωB97M-V against r²SCAN+rVV10": {"on_each_member's_sign": {"agree": 2, "disagree": 0}, "on_each_pair's_order": {"agree": 1, "disagree": 0}, "mean_difference": 0.08, "mean_absolute_difference_as_percent_of_the_mean_size": 4.9, "mean_absolute_difference_in_changes_between_members_as_percent_of_their_mean_size": 6.9}, "RPBE against r²SCAN+rVV10": {"on_each_member's_sign": {"agree": 2, "disagree": 0}, "on_each_pair's_order": {"agree": 1, "disagree": 0}, "mean_difference": 0.235, "mean_absolute_difference_as_percent_of_the_mean_size": 14.3, "mean_absolute_difference_in_changes_between_members_as_percent_of_their_mean_size": 4.8}}}, {"quantity": "the energy of the whole removal from the bulk crystal, in eV", "methods_and_checks": ["A model of a step in thermal atomic layer etching. Materials and reagents are varied systematically, so this pair needn't be a known or workable etch. Each value is the energy of its equation's right side less the left, so a large positive one is a very unfavourable step. What isn't in square brackets is a gas. Each gas is the one written molecule, though some would condense or form dimers, as those of Al and Ga do strongly. Plane-wave PAW DFT, with no zero-point terms. Learned potentials proposed the structures, r²SCAN+rVV10 converged them, and any other method is a single point on those. RPBE has no dispersion term, so can put a state that dispersion binds, as it does a large adsorbed molecule, far too high. This sort of step hasn't been checked against measurements on surfaces. With two or more ligands on the atom, one search alone can miss a far lower form. "], "members": [{"member": "bare MgO(100)", "note": "[Mg's share of the crystal] + 2 HCl + 2 CH₃CN → MgCl₂(CH₃CN)₂ + H₂O. It doesn't depend on the face.", "r²SCAN+rVV10": -0.47, "HSE06-D3(BJ)": -0.27, "rev-vdW-DF2": -0.49, "RPBE": -0.87, "ωB97M-V": -0.4}, {"member": "bare wurtzite ZnO(10-10)", "note": "[Zn's share of the crystal] + 2 HCl + 2 CH₃CN → ZnCl₂(CH₃CN)₂ + H₂O. It doesn't depend on the face.", "r²SCAN+rVV10": -1.12, "HSE06-D3(BJ)": -1.14, "rev-vdW-DF2": -1.1, "RPBE": -1.41, "ωB97M-V": -1.08}], "agreement": {"margin": 0.03, "all methods but RPBE": {"on_each_member's_sign": {"agree": 2, "disagree": 0}, "on_each_pair's_order": {"agree": 1, "disagree": 0}}, "all methods": {"on_each_member's_sign": {"agree": 2, "disagree": 0}, "on_each_pair's_order": {"agree": 1, "disagree": 0}}, "HSE06-D3(BJ) against r²SCAN+rVV10": {"on_each_member's_sign": {"agree": 2, "disagree": 0}, "on_each_pair's_order": {"agree": 1, "disagree": 0}, "mean_difference": 0.09, "mean_absolute_difference_as_percent_of_the_mean_size": 13.8, "mean_absolute_difference_in_changes_between_members_as_percent_of_their_mean_size": 33.8}, "rev-vdW-DF2 against r²SCAN+rVV10": {"on_each_member's_sign": {"agree": 2, "disagree": 0}, "on_each_pair's_order": {"agree": 1, "disagree": 0}, "mean_difference": 0.0, "mean_absolute_difference_as_percent_of_the_mean_size": 2.5, "mean_absolute_difference_in_changes_between_members_as_percent_of_their_mean_size": 6.2}, "ωB97M-V against r²SCAN+rVV10": {"on_each_member's_sign": {"agree": 2, "disagree": 0}, "on_each_pair's_order": {"agree": 1, "disagree": 0}, "mean_difference": 0.055, "mean_absolute_difference_as_percent_of_the_mean_size": 6.9, "mean_absolute_difference_in_changes_between_members_as_percent_of_their_mean_size": 4.6}, "RPBE against r²SCAN+rVV10": {"on_each_member's_sign": {"agree": 2, "disagree": 0}, "on_each_pair's_order": {"agree": 1, "disagree": 0}, "mean_difference": -0.345, "mean_absolute_difference_as_percent_of_the_mean_size": 43.4, "mean_absolute_difference_in_changes_between_members_as_percent_of_their_mean_size": 16.9}}}]}